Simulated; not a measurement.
{"formula": "MgNi", "space_group": "Fd-3m", "property": "orbital make-up of the electronic states", "method": {"name": "r²SCAN, with Löwdin's projections of the states", "program": "our DFT code", "known_error": "In our tests on 61 crystals, our DFT code and VASP agreed within 0.05 eV on a centre and 1 point on a share nine times in ten, but another choice of orbitals often changes a share by 10 to 60% of itself, and typically moves a centre by 0.1 eV, or by 0.3 for an early metal's d and 0.7 for a metal's p."}, "notes": ["Our DFT code projects the states on free atoms' orbitals, made orthogonal by Löwdin's method, and our own script averages over energy, so counts and shares are approximate.", "A shell's centre is the mean energy of the middle 80% of its filled states, over all its element's atoms, and its marks are the means around their 10% and 90% points. Its count includes its share of the bonds, so a formally empty shell has one too.", "Energies are from the Fermi level, and states are counted down to −12 eV. A shell may have gaps between its marks, so its centre is a mean and needn't be a level. Weight in a distant band can pull a mark far out, and the centre too.", "Densities of states are of both spins, and are converged to about 5%, except beside narrow peaks and in dips. Those at the Fermi level are averaged over about 0.1 eV, so beside a steep edge they take in its tail.", "The rest of the states lies in shells that aren't named, such as most elements' outer s, or in no orbital, as between the atoms. Most metals' empty p shells aren't projected on, so their neighbours' counts and shares take in part of that weight."], "caution": "The crystal's structure or ground state is in some doubt; see the notes after the results.", "values": {"filled_shells": {"Ni 3d": {"electrons_per_atom": 9.0, "centre_eV": -1.84, "lower_mark_eV": -3.4, "upper_mark_eV": -0.6}}, "states_at_the_fermi_level_per_eV_per_atom": 0.72, "mean_states_per_eV_per_atom_in_ranges_from_the_fermi_level": {"−1.5 to 0 eV": 1.46, "−0.3 to 0 eV": 0.86, "0 to 0.3 eV": 0.57, "0 to 1.5 eV": 0.43}, "shares_at_the_fermi_level_percent": {"Ni 3d": 71, "the rest": 29}, "states_at_the_fermi_level_per_eV_per_atom_of_its_element": {"Ni 3d": 1.01}}, "structure": {"origin_choice": 2, "cell": {"a": 11.233}, "sites": [["Mg", "48f", 0.4215, 0.125, 0.125], ["Ni", "16c", 0, 0, 0], ["Ni", "32e", 0.2039, 0.2039, 0.2039]], "relaxed_in": "r²SCAN", "starting_structure": "a guess, made by putting other elements into another crystal's structure, and relaxing or resizing it with learned potentials"}, "ground_state": {"method": "r²SCAN", "program": "our DFT code", "energy_above_hull_meV_per_atom": 8, "magnetic_order": "antiferromagnetic", "kind_of_order_is_decided_in_this_method": false}, "notes_on_the_results": {"notes": ["Within 1.5 eV of the Fermi level the density of states, per eV and atom and averaged over about 0.1 eV, is highest (2.04) at −1.20 eV. It stays above half of that from −2.73 to −0.63 eV, which reaches beyond those 1.5 eV. Within 1.5 eV of the Fermi level it is lowest (0.26) at +1.10 eV.", "The remaining notes are on the crystal's structure and ground state.", "Learned potentials relaxed some other structures of this formula and put them higher, and DFT didn't calculate them, so one may still be lower.", "The magnetic order is undecided, since the lowest states are too close to rank with confidence. Only some starts reach its moments, and DFT often gives such a metal moments that the real one lacks, so this one's may not be real."]}, "run_times": {"this_property": ["Our DFT code, r²SCAN single point with density of states (48 atoms, 100 k-points, 486-point k-mesh for the density of states, spin-polarised): 15 min on 16 vCPUs (Intel Xeon)."]}}